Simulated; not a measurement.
{"formula": "Na2Tc3O7", "space_group": "P-1", "property": "Bader charges", "method": {"name": "r²SCAN, with Bader's analysis of the density", "program": "our DFT code", "known_error": "In our tests on over 100 crystals, our DFT code's and VASP's mean charges of an element differed by 0.01 e in the median, and by about 0.3 e at most, in perchlorates, where our DFT code's match a calculation with all the electrons."}, "notes": ["Sites are numbered by element in the order of the structure's list, and are given only where an element's atoms differ by 0.05 e or more.", "A Bader charge is not an oxidation state: in a salt it's usually smaller, and in an alloy it also counts how the atoms share the space.", "Our own script averages the atoms' charges, and gives any maximum of the density on a bond between two like atoms of a non-metal or metalloid to those atoms.", "The remaining notes are on the crystal's structure and ground state.", "r²SCAN can choose the wrong magnetic order, or give one to a crystal that really has none."], "caution": "The crystal's structure or ground state is in some doubt; see the notes after the results.", "structure": {"cell": {"a": 6.745, "b": 7.342, "c": 7.663, "alpha": 104.87, "beta": 108.98, "gamma": 113.38}, "sites": [["Na", "2i", 0.1681, 0.177, 0.4161], ["Na", "2i", 0.2772, 0.3184, 0.0231], ["Tc", "2i", 0.1118, 0.6082, 0.4057], ["Tc", "2i", 0.268, 0.7603, 0.8689], ["Tc", "2i", 0.4135, 0.9102, 0.26], ["O", "2i", 0.0785, 0.3537, 0.2077], ["O", "2i", 0.0879, 0.7702, 0.2423], ["O", "2i", 0.2199, 0.886, 0.6555], ["O", "2i", 0.2338, 0.5127, 0.641], ["O", "2i", 0.3615, 0.0547, 0.0726], ["O", "2i", 0.3918, 0.6604, 0.0681], ["O", "2i", 0.4762, 0.8084, 0.4849]], "relaxed_in": "r²SCAN", "starting_structure": "a guess, made by putting other elements into another crystal's structure, and relaxing or resizing it with learned potentials"}, "values": {"mean_charges_e": {"Na": 0.89, "Tc": 1.94, "O": -1.09}, "charges_of_unlike_sites_e": {"Tc1": 1.93, "Tc2": 1.89, "Tc3": 2.01, "O1": -1.04, "O2": -1.06, "O3": -1.16, "O4": -1.07, "O5": -1.1, "O6": -1.04, "O7": -1.14}, "mean_basin_volumes_Å3": {"Na": 9.0, "Tc": 10.4, "O": 14.0}}, "ground_state": {"method": "r²SCAN", "program": "our DFT code", "energy_above_hull_meV_per_atom": 17, "magnetic_order": "antiferromagnetic"}, "notes_on_the_results": {"notes": ["The remaining notes are on the crystal's structure and ground state.", "Without a U, the gap in r²SCAN of a compound with moments on an open d shell can be several times too narrow."]}, "run_times": {"this_property": ["Our DFT code, r²SCAN single point with Bader charges (24 atoms, 150 k-points, spin-polarised): 2.4 min on 16 vCPUs (Intel Xeon)."]}}